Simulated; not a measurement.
{"material": "Fm-3m HoN(100) on I-42m Cu₂WS₄(001)", "family": "junctions of semiconductors and insulators", "design": {"substrate": "Cu2WS4", "film": "HoN", "fit": 1}, "method": "One abrupt interface between two stoichiometric slabs in vacuum, at 0 K, with the film strained to the substrate. Indices are on the axes of each space group's standard setting. Each crystal was relaxed beforehand in r²SCAN+rVV10 in VASP. The learned potential PET-MAD ranked its faces and endings, and with D3 chose the arrangement, and but for magnetic metals and some other magnets set the film's thinning and inner displacements and each slab's far face, which DFT holds as they are. r²SCAN+rVV10 in our DFT code (PAW, 480 eV, dipole correction) relaxed up to 6 Å on each side of the interface, and the same atoms of each slab alone, for up to three pairs of endings. The values are those of the pair with the highest work of separation less the cost of its two cuts, which is the potential's less what the bare slabs gain in DFT. Band edges are those of the unstrained bulk crystals in HSE06, plus any spin–orbit shift from r²SCAN in VASP, lined up by the atoms' potentials in each slab's middle, and followed to the interface along any field there.", "check_against_measurements": {"summary": "The valence offsets were compared with published measurements on 103 pairs, whatever face was measured, and the conduction offsets on 40, many of them derived from measured gaps. They were 0.91 and 0.93 eV off (root mean square). Half of the valence offsets were within 0.38 eV, but 19 missed by over 1 eV, and the worst by 3.9 eV. Sorted afterwards, those with a face that is said to be made neutral by a partly filled plane, or with a warning of a field, did no better than predicting no change, and those with a gap of over 6 eV were about 1.2 eV off. The work and the dipole are unchecked. About a fifth of the library was added after this comparison: most of its magnets, ordered alloys and semimetals, every crystal of over 24 atoms, and those with Pr, Nd or a noble gas.", "properties": {"valence offset": {"bar": "missed, with a mean error in a change of 0.92 eV, against a bar of 0.35 and 1.76 for predicting no change", "least_change_taken_as_resolved": "0.95 eV"}, "conduction offset": {"bar": "missed, with a mean error in a change of 0.70 eV, against a bar of 0.35 and 1.42 for predicting no change", "least_change_taken_as_resolved": "0.95 eV"}}}, "known_limit": "Where our DFT code holds a lanthanide's 4f shell in the core, it uses pslibrary's PAW files with an added f projector. That projector was set by agreement with VASP, so a repeat in VASP isn't wholly independent. Our DFT code often warns that a k-mesh, which is shifted off Γ, lacks the crystal's symmetry. For 107 bulk crystals with that warning, the HSE06 gaps were within 0.1 eV of VASP's. Its effect on the slabs is untested.", "warnings": ["The 4f electrons of Ho are held in the core, as for a trivalent atom, by pslibrary's PAW files with an added f projector that was set by agreement with VASP.", "Nothing tests how far the two crystals would react in time, or whether this interface could be grown. Other faces, endings or oxygen contents can give very different values."], "substrate": {"formula": "Cu2WS4", "space_group": "I-42m", "lattice_lengths_A": [5.397, 5.397, 10.104], "face": "(001)", "cells_in_the_ending": 1, "outer_planes_before_relaxing": "S₂, Cu₂W at 1.3 Å, S₂ at 2.6 Å", "on_the_relaxed_bare_face": "each element's outermost atom lies at a depth of 0.0 Å for S, 1.3 Å for W and 1.3 Å for Cu", "hse06_gap_eV": 2.3, "r2scan_rvv10_gap_without_spin_orbit_coupling_eV": 1.61, "spin_orbit_coupling_included": true, "bare_ionisation_energy_eV": 6.33, "bare_electron_affinity_eV": 4.02}, "film": {"formula": "HoN", "space_group": "Fm-3m", "lattice_lengths_A": [4.844, 4.844, 4.844], "face": "(100)", "cells_in_the_ending": 1, "outer_planes_before_relaxing": "HoN, HoN at 2.4 Å", "on_the_relaxed_bare_face": "each element's outermost atom lies at a depth of 0.0 Å for Ho and 0.0 Å for N", "note": "The lattice lengths are the unstrained crystal's, and the bare levels the strained film's.", "hse06_gap_eV": 0.83, "r2scan_rvv10_gap_without_spin_orbit_coupling_eV": 0.37, "spin_orbit_coupling_included": true, "bare_ionisation_energy_eV": 3.86, "bare_electron_affinity_eV": 3.03}, "fit": "5 cells of HoN(100) on 2 of Cu₂WS₄(001), with [031] along [110], in 58.3 Å² and 156 atoms; the film is strained by −0.3% and −0.3% in the plane and +0.4% along its normal", "values": {"valence_offset_eV": 1.73, "conduction_offset_eV": 0.25, "work_of_separation_J_per_m2": 0.51, "shortest_distance_across_A": 3.07, "interface_dipole_eV": -0.74, "alignment": "staggered (type II), with the lower conduction edge in Cu₂WS₄ and the higher valence edge in HoN"}, "standard_errors": {}, "definitions": {"valence_offset_eV": "The film's valence edge less the substrate's.", "conduction_offset_eV": "The film's conduction edge less the substrate's.", "work_of_separation_J_per_m2": "The energy to part the interface into two relaxed slabs, with the film still strained.", "shortest_distance_across_A": "The shortest distance between an atom of the substrate and one of the film.", "interface_dipole_eV": "How far joining raises the film's levels against the substrate's, from where a common vacuum level puts them."}, "search": ["the learned potential PET-MAD, with D3's dispersion, relaxed 32 placings, and has a work of separation of 0.87 J/m² for this one", "Cu₂WS₄ ends, before relaxing and in one cell of its face, in S₂, Cu₂W at 1.3 Å, S₂ at 2.6 Å", "HoN ends, before relaxing and in one cell of its face, in HoN, HoN at 2.4 Å", "the potential has no spin, and was given Y in place of Ho"], "other_endings": [], "bonding": "shortest distance across 3.07 Å (Ho–S, the film's atom first); contacts within 1.17 times their covalent radii and 0.7 Å of both atoms' shortest: Ho–S 6.9 per nm² at 3.07–3.18 Å", "structure": {"cell_A": [[5.397, 5.397, 0.0], [-5.397, 5.397, 0.0], [0.0, 0.0, 56.0]], "symbols": "S S Cu Cu W S S S S Cu Cu W S S S S Cu Cu W S S S S Cu Cu W S S S S Cu Cu W S S S S Cu Cu W S S S S Cu Cu W S S S S Cu Cu W S S Ho N Ho N Ho N Ho N Ho N Ho N Ho N Ho N Ho N Ho N Ho N Ho N Ho N Ho N Ho N Ho N Ho N Ho N Ho N Ho N Ho N Ho N Ho N Ho N Ho N Ho N Ho N Ho N Ho N Ho N Ho N Ho N Ho N Ho N Ho N Ho N Ho N Ho N Ho N Ho N Ho N Ho N Ho N Ho N Ho N Ho N Ho N Ho N Ho N Ho N", "substrate_atoms": 56, "positions_from_the_learned_potential_A": [[-1.41, 9.38, 6.65], [1.41, 1.41, 6.65], [0.0, 2.69, 7.95], [-2.7, 5.4, 7.95], [2.7, 2.7, 7.93], [1.41, 3.98, 9.23], [-1.42, 6.81, 9.23], [1.29, 1.29, 11.77], [4.11, 4.11, 11.77], [-2.7, 5.4, 13.05], [0.0, 2.7, 13.05], [0.0, 0.0, 13.05], [-1.29, 6.69, 14.34], [1.29, 4.11, 14.34], [3.99, 3.99, 16.82], [1.41, 1.41, 16.82], [0.0, 2.7, 18.11], [-2.7, 5.4, 18.11], [-2.7, 8.1, 18.11], [1.41, 3.99, 19.4], [-1.41, 6.81, 19.4], [-4.08, 6.65, 21.89], [4.11, 4.13, 21.88], [-2.69, 5.35, 23.19], [0.05, 2.71, 23.14], [-0.0, 0.02, 23.17], [-1.29, 6.65, 24.51], [1.36, 4.11, 24.44], [-1.41, 3.99, 6.65], [1.41, 6.81, 6.65], [0.0, 8.09, 7.95], [2.7, 5.4, 7.95], [2.7, 8.1, 7.93], [1.41, 9.38, 9.23], [3.98, 6.81, 9.23], [1.29, 6.69, 11.77], [-1.29, 4.11, 11.77], [2.7, 5.4, 13.05], [0.0, 8.1, 13.05], [0.0, 5.4, 13.05], [4.11, 6.69, 14.34], [-4.11, 4.11, 14.34], [-1.41, 3.99, 16.82], [1.41, 6.81, 16.82], [0.0, 8.1, 18.11], [2.7, 5.4, 18.11], [2.7, 8.1, 18.11], [1.41, 9.38, 19.4], [-1.41, 1.41, 19.4], [1.25, 6.72, 21.86], [-1.27, 4.1, 21.88], [2.7, 5.45, 23.12], [-0.03, 8.1, 23.18], [0.02, 5.39, 23.15], [-1.3, 1.36, 24.43], [1.25, 9.49, 24.51], [1.5, 6.69, 49.35], [-1.74, 2.37, 49.31], [0.42, 8.85, 46.95], [1.49, 6.69, 46.97], [1.5, 6.69, 44.48], [0.42, 8.85, 44.48], [0.42, 8.85, 42.05], [1.5, 6.69, 42.05], [1.5, 6.69, 39.62], [-1.74, 2.37, 39.62], [0.42, 8.85, 37.19], [1.5, 6.69, 37.19], [1.5, 6.69, 34.75], [0.42, 8.85, 34.75], [0.42, 8.85, 32.32], [1.5, 6.69, 32.32], [1.49, 6.69, 29.83], [0.42, 8.85, 29.86], [0.42, 8.86, 27.37], [1.49, 6.7, 27.52], [4.73, 5.61, 49.35], [-3.9, 6.69, 49.31], [-1.74, 2.37, 46.95], [4.73, 5.61, 46.97], [4.74, 5.61, 44.48], [-1.74, 2.37, 44.48], [-1.74, 2.37, 42.05], [4.74, 5.61, 42.05], [4.74, 5.61, 39.62], [-3.9, 6.69, 39.62], [-1.74, 2.37, 37.19], [4.74, 5.61, 37.19], [4.74, 5.61, 34.75], [-1.74, 2.37, 34.75], [-1.74, 2.37, 32.32], [4.74, 5.61, 32.32], [4.73, 5.61, 29.84], [-1.75, 2.37, 29.85], [-1.74, 2.36, 27.38], [4.74, 5.59, 27.55], [0.42, 3.45, 49.35], [2.57, 4.53, 49.31], [-0.66, 5.61, 46.95], [0.41, 3.45, 46.97], [0.42, 3.45, 44.48], [-0.66, 5.61, 44.48], [-0.66, 5.61, 42.05], [0.42, 3.45, 42.05], [0.42, 3.45, 39.62], [2.58, 4.53, 39.62], [-0.66, 5.61, 37.19], [0.42, 3.45, 37.19], [0.42, 3.45, 34.75], [-0.66, 5.61, 34.75], [-0.66, 5.61, 32.32], [0.42, 3.45, 32.32], [0.41, 3.46, 29.84], [-0.66, 5.62, 29.86], [-0.66, 5.61, 27.35], [0.39, 3.43, 27.55], [-1.74, 7.77, 49.35], [0.41, 8.85, 49.31], [2.58, 4.53, 46.95], [-1.75, 7.77, 46.97], [-1.74, 7.77, 44.48], [2.58, 4.53, 44.48], [2.58, 4.53, 42.05], [-1.74, 7.77, 42.05], [-1.74, 7.77, 39.62], [0.42, 8.85, 39.62], [2.58, 4.53, 37.19], [-1.74, 7.77, 37.19], [-1.74, 7.77, 34.75], [2.58, 4.53, 34.75], [2.58, 4.53, 32.32], [-1.74, 7.77, 32.32], [-1.74, 7.77, 29.84], [2.57, 4.53, 29.85], [2.57, 4.53, 27.38], [-1.76, 7.8, 27.53], [-2.82, 4.53, 49.35], [-0.67, 5.61, 49.31], [-3.9, 6.69, 46.95], [-2.82, 4.53, 46.97], [-2.82, 4.53, 44.48], [-3.9, 6.69, 44.48], [-3.9, 6.69, 42.05], [-2.82, 4.53, 42.05], [-2.82, 4.53, 39.62], [-0.66, 5.61, 39.62], [-3.9, 6.69, 37.19], [-2.82, 4.53, 37.19], [-2.82, 4.53, 34.75], [-3.9, 6.69, 34.75], [-3.9, 6.69, 32.32], [-2.82, 4.53, 32.32], [-2.82, 4.53, 29.83], [-3.9, 6.69, 29.85], [-3.9, 6.69, 27.41], [-2.79, 4.54, 27.53]], "relaxed_positions_A": [[-1.41, 9.38, 6.65], [1.41, 1.41, 6.65], [0.0, 2.69, 7.95], [-2.7, 5.4, 7.95], [2.7, 2.7, 7.93], [1.41, 3.98, 9.23], [-1.42, 6.81, 9.23], [1.29, 1.29, 11.77], [4.11, 4.11, 11.77], [-2.7, 5.4, 13.05], [0.0, 2.7, 13.05], [0.0, 0.0, 13.05], [-1.29, 6.69, 14.34], [1.29, 4.11, 14.34], [3.99, 3.99, 16.82], [1.41, 1.41, 16.82], [0.0, 2.7, 18.11], [-2.7, 5.4, 18.11], [-2.7, 8.1, 18.11], [1.41, 3.99, 19.4], [-1.41, 6.81, 19.4], [-4.05, 6.69, 21.92], [4.09, 4.12, 21.88], [-2.69, 5.37, 23.24], [0.06, 2.71, 23.21], [-0.0, 0.01, 23.15], [-1.27, 6.67, 24.53], [1.34, 4.15, 24.5], [-1.41, 3.99, 6.65], [1.41, 6.81, 6.65], [0.0, 8.09, 7.95], [2.7, 5.4, 7.95], [2.7, 8.1, 7.93], [1.41, 9.38, 9.23], [3.98, 6.81, 9.23], [1.29, 6.69, 11.77], [-1.29, 4.11, 11.77], [2.7, 5.4, 13.05], [0.0, 8.1, 13.05], [0.0, 5.4, 13.05], [4.11, 6.69, 14.34], [-4.11, 4.11, 14.34], [-1.41, 3.99, 16.82], [1.41, 6.81, 16.82], [0.0, 8.1, 18.11], [2.7, 5.4, 18.11], [2.7, 8.1, 18.11], [1.41, 9.38, 19.4], [-1.41, 1.41, 19.4], [1.27, 6.74, 21.9], [-1.27, 4.09, 21.93], [2.71, 5.45, 23.16], [-0.04, 8.11, 23.21], [0.02, 5.41, 23.18], [-1.25, 1.3, 24.49], [1.23, 9.53, 24.53], [1.49, 6.68, 49.25], [-1.75, 2.36, 49.2], [0.41, 8.84, 46.84], [1.49, 6.68, 46.86], [1.49, 6.68, 44.37], [0.41, 8.84, 44.37], [0.41, 8.84, 41.94], [1.49, 6.68, 41.94], [1.49, 6.68, 39.51], [-1.75, 2.36, 39.51], [0.41, 8.84, 37.08], [1.49, 6.68, 37.08], [1.49, 6.68, 34.65], [0.41, 8.84, 34.65], [0.41, 8.84, 32.22], [1.49, 6.68, 32.22], [1.49, 6.68, 29.79], [0.41, 8.84, 29.78], [0.41, 8.84, 27.41], [1.49, 6.69, 27.48], [4.73, 5.6, 49.25], [-3.91, 6.68, 49.2], [-1.75, 2.36, 46.84], [4.72, 5.6, 46.86], [4.73, 5.6, 44.37], [-1.75, 2.36, 44.37], [-1.75, 2.36, 41.94], [4.73, 5.6, 41.94], [4.73, 5.6, 39.51], [-3.91, 6.68, 39.51], [-1.75, 2.36, 37.08], [4.73, 5.6, 37.08], [4.73, 5.6, 34.65], [-1.75, 2.36, 34.65], [-1.75, 2.36, 32.22], [4.73, 5.6, 32.22], [4.72, 5.6, 29.8], [-1.75, 2.36, 29.78], [-1.75, 2.36, 27.41], [4.73, 5.59, 27.5], [0.41, 3.44, 49.25], [2.57, 4.52, 49.2], [-0.67, 5.6, 46.84], [0.41, 3.44, 46.86], [0.41, 3.44, 44.37], [-0.67, 5.6, 44.37], [-0.67, 5.6, 41.94], [0.41, 3.44, 41.94], [0.41, 3.44, 39.51], [2.57, 4.52, 39.51], [-0.67, 5.6, 37.08], [0.41, 3.44, 37.08], [0.41, 3.44, 34.65], [-0.67, 5.6, 34.65], [-0.67, 5.6, 32.22], [0.41, 3.44, 32.22], [0.41, 3.44, 29.79], [-0.67, 5.6, 29.78], [-0.67, 5.6, 27.4], [0.4, 3.42, 27.49], [-1.75, 7.76, 49.25], [0.41, 8.84, 49.2], [2.57, 4.52, 46.84], [-1.75, 7.76, 46.86], [-1.75, 7.76, 44.37], [2.57, 4.52, 44.37], [2.57, 4.52, 41.94], [-1.75, 7.76, 41.94], [-1.75, 7.76, 39.51], [0.41, 8.84, 39.51], [2.57, 4.52, 37.08], [-1.75, 7.76, 37.08], [-1.75, 7.76, 34.65], [2.57, 4.52, 34.65], [2.57, 4.52, 32.22], [-1.75, 7.76, 32.22], [-1.75, 7.76, 29.79], [2.56, 4.52, 29.78], [2.56, 4.52, 27.41], [-1.76, 7.78, 27.49], [-2.83, 4.52, 49.25], [-0.67, 5.6, 49.2], [-3.91, 6.68, 46.84], [-2.83, 4.52, 46.86], [-2.83, 4.52, 44.37], [-3.91, 6.68, 44.37], [-3.91, 6.68, 41.94], [-2.83, 4.52, 41.94], [-2.83, 4.52, 39.51], [-0.67, 5.6, 39.51], [-3.91, 6.68, 37.08], [-2.83, 4.52, 37.08], [-2.83, 4.52, 34.65], [-3.91, 6.68, 34.65], [-3.91, 6.68, 32.22], [-2.83, 4.52, 32.22], [-2.83, 4.52, 29.79], [-3.91, 6.68, 29.77], [-3.91, 6.68, 27.43], [-2.81, 4.53, 27.49]], "largest_force_eV_per_A": 0.032}, "run_times": ["structure search with the learned potential PET-MAD and D3 (156 atoms): 135 s on 16 vCPUs (AMD EPYC).", "r²SCAN+rVV10 potentials and edges of a bulk crystal in our DFT code, 2 runs (2 to 7 atoms): 5 to 9 s each on 16 vCPUs (AMD EPYC).", "HSE06 band edges of a bulk crystal in our DFT code (7 atoms): 12 s on 16 vCPUs (AMD EPYC).", "HSE06 band edges of a bulk crystal in our DFT code (2 atoms): 7 s on 16 vCPUs (AMD EPYC).", "r²SCAN+rVV10 relaxation of a slab in our DFT code, 3 runs (56 to 156 atoms): 44 to 518 s each on 16 vCPUs (Intel Xeon).", "r²SCAN+rVV10 single point of a slab in our DFT code, 3 runs (56 to 156 atoms): 60 to 474 s each on 16 vCPUs (Intel Xeon)."]}